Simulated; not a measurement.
{"material": "I4/mmm TiAl₃(101) on Cmcm CaSO₄(001)", "family": "metals on semiconductors and insulators", "design": {"substrate": "CaSO4", "film": "TiAl3", "fit": 1}, "method": "One abrupt interface between two stoichiometric slabs in vacuum, at 0 K, with the film strained to the substrate. Indices are on the axes of each space group's standard setting. Each crystal was relaxed beforehand in r²SCAN+rVV10 in VASP. The learned potential PET-MAD ranked its faces and endings, and with D3 chose the arrangement, and but for magnetic metals and some other magnets set the film's thinning and inner displacements and each slab's far face, which DFT holds as they are. r²SCAN+rVV10 in our DFT code (PAW, 480 eV, dipole correction) relaxed up to 6 Å on each side of the interface, and the same atoms of each slab alone, for up to three pairs of endings. The values are those of the pair with the highest work of separation less the cost of its two cuts, which is the potential's less what the bare slabs gain in DFT. Band edges are those of the unstrained bulk crystals in HSE06, plus any spin–orbit shift from r²SCAN in VASP, lined up by the atoms' potentials in each slab's middle, and followed to the interface along any field there.", "check_against_measurements": {"summary": "The barriers were compared with published measurements on 249 pairs, whatever face was measured and with a pair's two barriers related by its measured gap, and were 0.45 eV off for electrons and 0.53 for holes (root mean square), with the largest misses on wide gaps. Their differences between two substrates under one metal beat predicting none, though for electrons only narrowly without the gaps of over 5 eV, but those between two metals on one substrate didn't: they were 0.44 eV off against 0.38, though 70% of those measured at 0.2 eV or more had the right sign. The works were compared with those of 62 pairs, mostly from liquid drops on ceramics or glass and then raised by 28% (the median by which the solid metals' calculated surface energies exceed their liquids' measured surface tensions), and were 0.76 J/m² too high on average, most of all on nitrides, SiC and diamond, and their differences were worse than predicting none (1.04 against 0.54 J/m²). The dipole is unchecked. Where two metals' barriers were calculated to differ by 0.65 eV or more, the measured difference was typically a third of that, so a ranking of metals is the calculation's, and may not hold in real contacts. The 25 electron barriers that were calculated at 0.6 eV or less, with 1.5 eV or more for holes, were 0.5 eV too low on average. About a fifth of the library was added after this comparison: most of its magnets, ordered alloys and semimetals, every crystal of over 24 atoms, and those with Pr, Nd or a noble gas. Eleven electron barriers with those metals, seven of them Cr's, were then 0.77 eV off, or 0.43 without Cr on BN, which was 2.2 eV too low. Three more were stopped unfinished.", "properties": {"electron barrier": {"bar": "missed, with an error in a change of substrate of 0.63 eV, against a bar of 0.40 and 1.31 for predicting no change", "least_change_taken_as_resolved": "0.65 eV"}, "hole barrier": {"bar": "missed, with an error in a change of substrate of 0.80 eV, against a bar of 0.40 and 1.71 for predicting no change", "least_change_taken_as_resolved": "0.8 eV"}}, "failed": {"a barrier's change between two metals on one substrate": "an error of 0.44 eV, against a bar of 0.40 and 0.38 for predicting no change", "work of separation": "an error in a change of 1.04 J/m², against a bar of 0.45 and 0.54 for predicting no change"}}, "known_limit": "Against measurements of liquid metals on crystals with a gap, this method's works of separation did worse than predicting no change. They are those of ideal, clean faces, and can be many times the measured ones, above all on diamond, SiC and nitrides.", "warnings": ["Nothing tests how far the two crystals would react in time, or whether this interface could be grown. Other faces, endings or oxygen contents can give very different values."], "substrate": {"formula": "CaSO4", "space_group": "Cmcm", "lattice_lengths_A": [6.945, 6.18, 6.971], "face": "(001)", "cells_in_the_ending": 1, "outer_planes_before_relaxing": "O, CaSO₂ at 1.2 Å, O at 2.4 Å", "on_the_relaxed_bare_face": "each element's outermost atom lies at a depth of 0.0 Å for O, 1.1 Å for S and 1.2 Å for Ca", "hse06_gap_eV": 8.22, "r2scan_rvv10_gap_without_spin_orbit_coupling_eV": 6.95, "spin_orbit_coupling_included": false, "bare_ionisation_energy_eV": 8.57, "bare_electron_affinity_eV": 0.36}, "film": {"formula": "TiAl3", "space_group": "I4/mmm", "lattice_lengths_A": [3.816, 3.816, 8.548], "face": "(101)", "cells_in_the_ending": 1, "outer_planes_before_relaxing": "Al, Al at 0.9 Å, Ti at 1.7 Å, Al at 2.6 Å", "on_the_relaxed_bare_face": "each element's outermost atom lies at a depth of 0.0 Å for Al and 1.6 Å for Ti", "note": "The lattice lengths are the unstrained crystal's, and the bare levels the strained film's.", "bare_work_function_eV": 4.1}, "fit": "6 cells of TiAl₃(101) on 5 of CaSO₄(001), with [11-1] along [1-30], in 107.3 Å² and 276 atoms; the film is strained by +2.3% and −2.1% in the plane and −0.2% along its normal", "values": {"electron_barrier_eV": 2.53, "hole_barrier_eV": 5.69, "work_of_separation_J_per_m2": 0.44, "shortest_distance_across_A": 1.94, "interface_dipole_eV": 1.22}, "standard_errors": {"work_of_separation_J_per_m2": 0.01, "electron_barrier_eV": 0.33, "hole_barrier_eV": 0.33, "interface_dipole_eV": 0.14, "shortest_distance_across_A": 0.03}, "definitions": {"electron_barrier_eV": "The substrate's conduction edge less the Fermi level.", "hole_barrier_eV": "The Fermi level less the substrate's valence edge.", "work_of_separation_J_per_m2": "The energy to part the interface into two relaxed slabs, with the film still strained.", "shortest_distance_across_A": "The shortest distance between an atom of the substrate and one of the film.", "interface_dipole_eV": "How far joining raises the film's levels against the substrate's, from where a common vacuum level puts them.", "standard_errors": "Rough allowances for tied endings, a field in a slab, charge in r²SCAN's bands or a semimetal's gap on the k-mesh. They aren't statistical, and leave out the method's own error."}, "search": ["the learned potential PET-MAD, with D3's dispersion, relaxed 32 placings of 2 pairs of endings, and has a work of separation of 0.72 J/m² for this one", "CaSO₄ ends, before relaxing and in one cell of its face, in O, CaSO₂ at 1.2 Å, O at 2.4 Å", "TiAl₃ ends, before relaxing and in one cell of its face, in Al, Al at 0.9 Å, Ti at 1.7 Å, Al at 2.6 Å"], "other_endings": ["in the same DFT with TiAl₃ ending in Al, Ti at 0.9 Å, Al at 1.7 Å, Al at 2.6 Å, which ranks 0.00 J/m² behind: electron barrier 3.18 eV, hole barrier 5.03 eV, dipole +0.94 eV and work of separation 0.43 J/m², with a bare work function of 4.47 eV for TiAl₃ and Al–O nearest across (its joined cell's furthest atom, of O, moved 0.27 Å)", "another pair of endings ties with the first, in this ranking or in the potential's alone, so its values could have come first"], "bonding": "shortest distance across 1.94 Å (Al–O, the film's atom first); contacts within 1.17 times their covalent radii and 0.7 Å of both atoms' shortest: Al–O 3.7 per nm² at 1.94–2.13 Å", "structure": {"cell_A": [[-8.757, 4.617, 0.0], [-5.728, -9.234, 0.0], [0.0, 0.0, 48.0]], "symbols": "O Ca S O O O O Ca S O O O O Ca S O O O O Ca S O O O O Ca S O O O O Ca S O O O O Ca S O O O O Ca S O O O O Ca S O O O O Ca S O O O O Ca S O O O O Ca S O O O O Ca S O O O O Ca S O O O O Ca S O O O O Ca S O O O O Ca S O O O O Ca S O O O O Ca S O O O O Ca S O O O O Ca S O O O O Ca S O O O O Ca S O O O O Ca S O O O O Ca S O O O O Ca S O O O O Ca S O O O O Ca S O O O O Ca S O O O O Ca S O O O Al Ti Al Al Al Ti Al Al Al Ti Al Al Al Ti Al Al Al Ti Al Al Al Ti Al Al Al Ti Al Al Al Ti Al Al Al Ti Al Al Al Ti Al Al Al Ti Al Al Al Ti Al Al Al Ti Al Al Al Ti Al Al Al Ti Al Al Al Ti Al Al Al Ti Al Al Al Ti Al Al Al Ti Al Al Al Ti Al Al Al Ti Al Al Al Ti Al Al Al Ti Al Al Al Ti Al Al", "substrate_atoms": 180, "positions_from_the_learned_potential_A": [[-5.98, -3.74, 6.74], [-8.7, -0.69, 7.96], [-6.59, -3.05, 7.87], [-8.08, -3.16, 7.86], [-6.31, -1.59, 7.85], [-6.05, -3.66, 9.12], [-8.45, -0.96, 10.23], [-5.8, -3.93, 11.41], [-7.86, -1.62, 11.42], [-6.39, -1.48, 11.42], [-8.17, -3.06, 11.42], [-8.46, -0.95, 12.6], [-6.03, -3.67, 13.72], [-8.68, -0.69, 14.9], [-6.62, -3.01, 14.9], [-8.09, -3.15, 14.9], [-6.31, -1.57, 14.9], [-6.03, -3.67, 16.08], [-8.46, -0.95, 17.21], [-5.8, -3.93, 18.39], [-7.87, -1.61, 18.39], [-6.4, -1.47, 18.39], [-8.17, -3.05, 18.39], [-8.46, -0.95, 19.57], [-6.03, -3.67, 20.69], [-8.68, -0.69, 21.81], [-6.61, -3.02, 21.88], [-8.08, -3.17, 21.92], [-6.31, -1.57, 21.91], [-6.0, -3.68, 23.06], [-8.46, -0.99, 24.26], [-5.81, -3.97, 25.26], [-7.88, -1.8, 25.34], [-6.43, -1.58, 25.45], [-8.13, -3.25, 25.16], [-8.57, -1.38, 26.61], [-5.44, 0.87, 6.74], [-8.16, 3.93, 7.96], [-6.05, 1.57, 7.87], [-7.54, 1.45, 7.86], [-5.77, 3.03, 7.85], [-5.51, 0.96, 9.12], [-7.91, 3.66, 10.23], [-5.26, 0.69, 11.41], [-7.32, 3.0, 11.42], [-11.58, -6.09, 11.42], [-7.63, 1.56, 11.42], [-7.92, 3.67, 12.6], [-5.49, 0.95, 13.72], [-8.14, 3.93, 14.9], [-6.08, 1.61, 14.9], [-7.55, 1.47, 14.9], [-11.5, -6.19, 14.9], [-5.49, 0.95, 16.08], [-7.92, 3.67, 17.21], [-5.26, 0.69, 18.39], [-7.33, 3.01, 18.39], [-11.59, -6.09, 18.39], [-7.63, 1.57, 18.39], [-7.92, 3.67, 19.57], [-5.49, 0.95, 20.69], [-8.15, 3.92, 21.78], [-6.08, 1.6, 21.87], [-7.55, 1.45, 21.89], [-11.5, -6.19, 21.9], [-5.49, 0.93, 23.07], [-7.89, 3.59, 24.09], [-5.32, 0.65, 25.29], [-7.32, 3.0, 25.31], [-11.56, -6.15, 25.31], [-7.63, 1.54, 25.4], [-7.89, 3.74, 26.44], [-10.09, 0.87, 6.74], [-4.05, -0.69, 7.96], [-1.94, -3.05, 7.87], [-3.43, -3.16, 7.86], [-1.66, -1.59, 7.85], [-10.15, 0.96, 9.12], [-3.8, -0.96, 10.23], [-9.91, 0.69, 11.41], [-3.21, -1.62, 11.42], [-1.74, -1.48, 11.42], [-3.52, -3.06, 11.42], [-3.81, -0.95, 12.6], [-10.14, 0.95, 13.72], [-4.03, -0.69, 14.9], [-1.97, -3.01, 14.9], [-3.44, -3.15, 14.9], [-1.66, -1.57, 14.9], [-10.14, 0.95, 16.08], [-3.81, -0.95, 17.21], [-9.91, 0.69, 18.39], [-3.22, -1.61, 18.39], [-1.75, -1.47, 18.39], [-3.53, -3.05, 18.39], [-3.81, -0.95, 19.57], [-10.14, 0.95, 20.69], [-4.03, -0.69, 21.79], [-1.96, -3.02, 21.89], [-3.43, -3.17, 21.92], [-1.66, -1.58, 21.91], [-10.12, 0.93, 23.08], [-3.82, -1.0, 24.18], [-9.88, 0.67, 25.35], [-3.22, -1.63, 25.35], [-1.76, -1.47, 25.42], [-3.52, -3.07, 25.43], [-3.87, -0.9, 26.52], [-6.52, -8.36, 6.74], [-9.24, -5.3, 7.96], [-7.13, -7.67, 7.87], [-2.89, 1.45, 7.86], [-6.85, -6.21, 7.85], [-6.59, -8.28, 9.12], [-8.99, -5.57, 10.23], [-6.34, -8.55, 11.41], [-8.4, -6.23, 11.42], [-6.93, -6.09, 11.42], [-2.98, 1.56, 11.42], [-9.0, -5.56, 12.6], [-6.57, -8.29, 13.72], [-9.22, -5.31, 14.9], [-7.16, -7.63, 14.9], [-2.9, 1.47, 14.9], [-6.85, -6.19, 14.9], [-6.57, -8.29, 16.08], [-9.0, -5.56, 17.21], [-6.34, -8.54, 18.39], [-8.41, -6.22, 18.39], [-6.94, -6.09, 18.39], [-2.99, 1.57, 18.39], [-9.0, -5.56, 19.57], [-6.57, -8.29, 20.69], [-9.23, -5.32, 21.8], [-7.15, -7.63, 21.88], [-2.9, 1.46, 21.9], [-6.85, -6.18, 21.9], [-6.56, -8.29, 23.07], [-8.99, -5.66, 24.18], [-6.3, -8.6, 25.3], [-8.41, -6.35, 25.33], [-6.95, -6.15, 25.44], [-2.95, 1.44, 25.33], [-9.09, -5.72, 26.53], [-10.63, -3.74, 6.74], [-4.59, -5.3, 7.96], [-11.24, -3.05, 7.87], [-12.72, -3.16, 7.86], [-10.95, -1.59, 7.85], [-10.69, -3.66, 9.12], [-4.34, -5.57, 10.23], [-10.45, -3.93, 11.41], [-12.51, -1.62, 11.42], [-11.04, -1.48, 11.42], [-12.82, -3.06, 11.42], [-4.35, -5.56, 12.6], [-10.68, -3.67, 13.72], [-4.57, -5.31, 14.9], [-11.27, -3.01, 14.9], [-12.73, -3.15, 14.9], [-10.96, -1.57, 14.9], [-10.68, -3.67, 16.08], [-4.35, -5.56, 17.21], [-10.45, -3.93, 18.39], [-12.52, -1.61, 18.39], [-11.05, -1.47, 18.39], [-12.82, -3.05, 18.39], [-4.35, -5.56, 19.57], [-10.68, -3.67, 20.69], [-4.57, -5.32, 21.8], [-11.26, -3.02, 21.88], [-12.73, -3.15, 21.9], [-10.94, -1.58, 21.92], [-10.68, -3.69, 23.08], [-4.33, -5.62, 24.21], [-10.47, -4.01, 25.33], [-12.5, -1.57, 25.42], [-11.03, -1.45, 25.46], [-12.84, -2.99, 25.58], [-4.34, -5.36, 26.55], [-9.42, -0.36, 41.26], [-3.44, -4.76, 40.47], [-10.05, 1.64, 39.65], [-3.95, -2.77, 38.72], [-11.02, -0.24, 37.88], [-8.87, 1.53, 37.01], [-2.79, -2.85, 36.16], [-9.85, -0.32, 35.28], [-3.78, -4.72, 34.41], [-10.39, 1.67, 33.57], [-4.31, -2.72, 32.68], [-11.39, -0.19, 31.84], [-9.25, 1.58, 31.02], [-3.14, -2.84, 30.07], [-10.28, -0.28, 29.27], [-4.23, -4.77, 28.4], [-5.49, -6.52, 41.26], [-8.27, -6.3, 40.47], [-6.12, -4.52, 39.65], [-8.77, -4.3, 38.72], [-7.09, -6.39, 37.88], [-4.94, -4.62, 37.01], [-7.62, -4.39, 36.16], [-5.92, -6.48, 35.28], [-8.61, -6.26, 34.41], [-6.46, -4.49, 33.57], [-9.13, -4.25, 32.68], [-7.46, -6.33, 31.81], [-5.31, -4.59, 30.96], [-7.96, -4.31, 30.05], [-6.34, -6.44, 29.22], [-9.1, -6.13, 28.39], [-5.04, -2.67, 41.26], [-7.82, -2.45, 40.47], [-5.67, -0.67, 39.65], [-8.32, -0.46, 38.72], [-6.64, -2.55, 37.88], [-4.49, -0.77, 37.01], [-7.17, -0.54, 36.16], [-5.47, -2.63, 35.28], [-8.16, -2.41, 34.41], [-6.01, -0.65, 33.56], [-8.68, -0.41, 32.7], [-6.97, -2.5, 31.81], [-4.85, -0.74, 30.94], [-7.51, -0.47, 30.13], [-5.83, -2.62, 29.17], [-8.57, -2.22, 28.38], [-9.87, -4.21, 41.26], [-12.65, -3.99, 40.47], [-10.5, -2.21, 39.65], [-4.4, -6.61, 38.72], [-11.47, -4.09, 37.88], [-9.32, -2.31, 37.01], [-11.99, -2.08, 36.16], [-10.3, -4.17, 35.28], [-12.99, -3.95, 34.41], [-10.84, -2.18, 33.57], [-4.76, -6.56, 32.7], [-11.8, -4.04, 31.83], [-9.67, -2.27, 30.97], [-12.36, -2.07, 30.14], [-10.65, -4.02, 29.19], [-13.57, -3.89, 28.54], [-8.97, 3.49, 41.26], [-2.99, -0.91, 40.47], [-6.57, -8.37, 39.65], [-3.5, 1.08, 38.72], [-1.82, -1.01, 37.88], [-5.39, -8.47, 37.01], [-2.34, 1.0, 36.16], [-9.4, 3.53, 35.28], [-3.33, -0.87, 34.41], [-6.91, -8.33, 33.57], [-3.86, 1.14, 32.67], [-2.19, -0.95, 31.82], [-5.77, -8.42, 31.02], [-2.69, 1.05, 30.06], [-1.07, -0.99, 29.23], [-3.78, -0.82, 28.4], [-4.59, 1.18, 41.26], [-7.37, 1.39, 40.47], [-10.95, -6.06, 39.65], [-7.87, 3.39, 38.72], [-6.19, 1.3, 37.88], [-9.77, -6.16, 37.01], [-6.72, 3.31, 36.16], [-5.02, 1.22, 35.28], [-7.71, 1.43, 34.41], [-11.28, -6.02, 33.56], [-8.24, 3.44, 32.7], [-6.51, 1.35, 31.83], [-10.14, -6.11, 30.94], [-7.09, 3.32, 30.13], [-5.39, 1.28, 29.19], [-8.44, 1.49, 28.51]], "relaxed_positions_A": [[-5.98, -3.74, 6.74], [-8.7, -0.69, 7.96], [-6.59, -3.05, 7.87], [-8.08, -3.16, 7.86], [-6.31, -1.59, 7.85], [-6.05, -3.66, 9.12], [-8.45, -0.96, 10.23], [-5.8, -3.93, 11.41], [-7.86, -1.62, 11.42], [-6.39, -1.48, 11.42], [-8.17, -3.06, 11.42], [-8.46, -0.95, 12.6], [-6.03, -3.67, 13.72], [-8.68, -0.69, 14.9], [-6.62, -3.01, 14.9], [-8.09, -3.15, 14.9], [-6.31, -1.57, 14.9], [-6.03, -3.67, 16.08], [-8.46, -0.95, 17.21], [-5.8, -3.93, 18.39], [-7.87, -1.61, 18.39], [-6.4, -1.47, 18.39], [-8.17, -3.05, 18.39], [-8.46, -0.95, 19.57], [-6.03, -3.67, 20.69], [-8.7, -0.68, 21.87], [-6.62, -3.02, 21.88], [-8.1, -3.16, 21.88], [-6.32, -1.57, 21.88], [-6.03, -3.68, 23.06], [-8.51, -0.98, 24.18], [-5.87, -3.97, 25.37], [-7.93, -1.76, 25.29], [-6.47, -1.58, 25.34], [-8.2, -3.21, 25.15], [-8.59, -1.26, 26.53], [-5.44, 0.87, 6.74], [-8.16, 3.93, 7.96], [-6.05, 1.57, 7.87], [-7.54, 1.45, 7.86], [-5.77, 3.03, 7.85], [-5.51, 0.96, 9.12], [-7.91, 3.66, 10.23], [-5.26, 0.69, 11.41], [-7.32, 3.0, 11.42], [-11.58, -6.09, 11.42], [-7.63, 1.56, 11.42], [-7.92, 3.67, 12.6], [-5.49, 0.95, 13.72], [-8.14, 3.93, 14.9], [-6.08, 1.61, 14.9], [-7.55, 1.47, 14.9], [-11.5, -6.19, 14.9], [-5.49, 0.95, 16.08], [-7.92, 3.67, 17.21], [-5.26, 0.69, 18.39], [-7.33, 3.01, 18.39], [-11.59, -6.09, 18.39], [-7.63, 1.57, 18.39], [-7.92, 3.67, 19.57], [-5.49, 0.95, 20.69], [-8.17, 3.93, 21.82], [-6.09, 1.6, 21.88], [-7.56, 1.46, 21.86], [-11.51, -6.19, 21.88], [-5.5, 0.93, 23.06], [-7.92, 3.62, 24.03], [-5.36, 0.65, 25.38], [-7.35, 2.98, 25.23], [-11.59, -6.16, 25.22], [-7.66, 1.52, 25.25], [-7.92, 3.67, 26.38], [-10.09, 0.87, 6.74], [-4.05, -0.69, 7.96], [-1.94, -3.05, 7.87], [-3.43, -3.16, 7.86], [-1.66, -1.59, 7.85], [-10.15, 0.96, 9.12], [-3.8, -0.96, 10.23], [-9.91, 0.69, 11.41], [-3.21, -1.62, 11.42], [-1.74, -1.48, 11.42], [-3.52, -3.06, 11.42], [-3.81, -0.95, 12.6], [-10.14, 0.95, 13.72], [-4.03, -0.69, 14.9], [-1.97, -3.01, 14.9], [-3.44, -3.15, 14.9], [-1.66, -1.57, 14.9], [-10.14, 0.95, 16.08], [-3.81, -0.95, 17.21], [-9.91, 0.69, 18.39], [-3.22, -1.61, 18.39], [-1.75, -1.47, 18.39], [-3.53, -3.05, 18.39], [-3.81, -0.95, 19.57], [-10.14, 0.95, 20.69], [-4.05, -0.69, 21.86], [-1.97, -3.02, 21.89], [-3.45, -3.16, 21.88], [-1.68, -1.57, 21.88], [-10.15, 0.94, 23.08], [-3.88, -0.99, 24.16], [-9.9, 0.67, 25.48], [-3.26, -1.63, 25.33], [-1.8, -1.47, 25.35], [-3.56, -3.07, 25.38], [-3.89, -0.91, 26.49], [-6.52, -8.36, 6.74], [-9.24, -5.3, 7.96], [-7.13, -7.67, 7.87], [-2.89, 1.45, 7.86], [-6.85, -6.21, 7.85], [-6.59, -8.28, 9.12], [-8.99, -5.57, 10.23], [-6.34, -8.55, 11.41], [-8.4, -6.23, 11.42], [-6.93, -6.09, 11.42], [-2.98, 1.56, 11.42], [-9.0, -5.56, 12.6], [-6.57, -8.29, 13.72], [-9.22, -5.31, 14.9], [-7.16, -7.63, 14.9], [-2.9, 1.47, 14.9], [-6.85, -6.19, 14.9], [-6.57, -8.29, 16.08], [-9.0, -5.56, 17.21], [-6.34, -8.54, 18.39], [-8.41, -6.22, 18.39], [-6.94, -6.09, 18.39], [-2.99, 1.57, 18.39], [-9.0, -5.56, 19.57], [-6.57, -8.29, 20.69], [-9.24, -5.31, 21.86], [-7.16, -7.63, 21.88], [-2.91, 1.46, 21.87], [-6.86, -6.18, 21.87], [-6.58, -8.28, 23.07], [-9.04, -5.63, 24.16], [-6.34, -8.6, 25.4], [-8.45, -6.33, 25.31], [-6.99, -6.16, 25.37], [-3.0, 1.45, 25.28], [-9.11, -5.71, 26.5], [-10.63, -3.74, 6.74], [-4.59, -5.3, 7.96], [-11.24, -3.05, 7.87], [-12.72, -3.16, 7.86], [-10.95, -1.59, 7.85], [-10.69, -3.66, 9.12], [-4.34, -5.57, 10.23], [-10.45, -3.93, 11.41], [-12.51, -1.62, 11.42], [-11.04, -1.48, 11.42], [-12.82, -3.06, 11.42], [-4.35, -5.56, 12.6], [-10.68, -3.67, 13.72], [-4.57, -5.31, 14.9], [-11.27, -3.01, 14.9], [-12.73, -3.15, 14.9], [-10.96, -1.57, 14.9], [-10.68, -3.67, 16.08], [-4.35, -5.56, 17.21], [-10.45, -3.93, 18.39], [-12.52, -1.61, 18.39], [-11.05, -1.47, 18.39], [-12.82, -3.05, 18.39], [-4.35, -5.56, 19.57], [-10.68, -3.67, 20.69], [-4.58, -5.31, 21.86], [-11.27, -3.02, 21.88], [-12.75, -3.15, 21.87], [-10.96, -1.57, 21.89], [-10.7, -3.68, 23.07], [-4.4, -5.58, 24.16], [-10.53, -4.0, 25.43], [-12.54, -1.56, 25.36], [-11.07, -1.45, 25.34], [-12.86, -3.01, 25.45], [-4.37, -5.42, 26.5], [-9.34, -0.33, 41.3], [-3.37, -4.73, 40.52], [-9.98, 1.66, 39.7], [-3.87, -2.74, 38.77], [-10.95, -0.21, 37.93], [-8.8, 1.56, 37.05], [-2.72, -2.82, 36.2], [-9.78, -0.29, 35.33], [-3.71, -4.69, 34.46], [-10.32, 1.7, 33.59], [-4.24, -2.68, 32.72], [-11.33, -0.15, 31.86], [-9.19, 1.6, 31.04], [-3.08, -2.8, 30.05], [-10.24, -0.24, 29.29], [-4.32, -4.72, 28.45], [-5.42, -6.49, 41.3], [-8.2, -6.27, 40.52], [-6.05, -4.49, 39.7], [-8.7, -4.28, 38.77], [-7.02, -6.36, 37.93], [-4.87, -4.59, 37.05], [-7.54, -4.36, 36.2], [-5.85, -6.45, 35.33], [-8.54, -6.23, 34.46], [-6.39, -4.45, 33.59], [-9.06, -4.22, 32.72], [-7.4, -6.3, 31.84], [-5.24, -4.54, 31.0], [-7.9, -4.29, 30.03], [-6.3, -6.36, 29.25], [-9.19, -6.11, 28.42], [-4.97, -2.64, 41.3], [-7.75, -2.43, 40.52], [-5.6, -0.64, 39.7], [-8.25, -0.43, 38.77], [-6.57, -2.52, 37.93], [-4.42, -0.74, 37.05], [-7.09, -0.51, 36.2], [-5.4, -2.6, 35.33], [-8.09, -2.38, 34.46], [-5.94, -0.61, 33.57], [-8.61, -0.38, 32.72], [-6.93, -2.47, 31.83], [-4.78, -0.7, 30.98], [-7.45, -0.46, 30.09], [-5.8, -2.58, 29.18], [-8.71, -2.21, 28.43], [-9.79, -4.18, 41.3], [-12.57, -3.96, 40.52], [-10.43, -2.18, 39.7], [-4.32, -6.58, 38.77], [-11.4, -4.06, 37.93], [-9.25, -2.28, 37.05], [-11.92, -2.05, 36.2], [-10.23, -4.14, 35.33], [-12.92, -3.92, 34.46], [-10.77, -2.16, 33.59], [-4.69, -6.52, 32.73], [-11.77, -4.01, 31.84], [-9.61, -2.25, 31.0], [-12.29, -2.02, 30.12], [-10.62, -4.01, 29.21], [-13.65, -3.82, 28.58], [-8.89, 3.51, 41.3], [-2.92, -0.89, 40.52], [-6.5, -8.34, 39.7], [-3.42, 1.11, 38.77], [-1.74, -0.98, 37.93], [-5.32, -8.44, 37.05], [-2.27, 1.03, 36.2], [-9.33, 3.56, 35.33], [-3.26, -0.85, 34.46], [-6.84, -8.3, 33.59], [-3.78, 1.17, 32.71], [-2.13, -0.92, 31.84], [-5.71, -8.39, 31.05], [-2.62, 1.08, 30.04], [-1.01, -0.98, 29.25], [-3.88, -0.79, 28.43], [-4.52, 1.21, 41.3], [-7.3, 1.42, 40.52], [-10.88, -6.03, 39.7], [-7.8, 3.42, 38.77], [-6.12, 1.33, 37.93], [-9.7, -6.13, 37.05], [-6.64, 3.34, 36.2], [-4.95, 1.25, 35.33], [-7.64, 1.46, 34.46], [-11.22, -6.0, 33.58], [-8.17, 3.47, 32.72], [-6.48, 1.39, 31.83], [-10.06, -6.08, 30.98], [-7.01, 3.37, 30.08], [-5.35, 1.31, 29.19], [-8.44, 1.53, 28.55]], "largest_force_eV_per_A": 0.075}, "run_times": ["structure search with the learned potential PET-MAD and D3 (276 atoms): 1,037 s on 16 vCPUs (AMD EPYC).", "r²SCAN+rVV10 potentials and edges of a bulk crystal in our DFT code (12 atoms): 5 s on 16 vCPUs (AMD EPYC).", "HSE06 band edges of a bulk crystal in our DFT code (12 atoms): 8 s on 16 vCPUs (AMD EPYC).", "r²SCAN+rVV10 relaxation of a slab in our DFT code, 5 runs (96 to 276 atoms): 51 to 2,369 s each on 16 vCPUs (AMD EPYC, Intel Xeon).", "r²SCAN+rVV10 single point of a slab in our DFT code, 2 runs (276 atoms): 282 to 377 s each on 60 vCPUs (AMD EPYC).", "r²SCAN+rVV10 single point of a slab in our DFT code, 3 runs (96 to 180 atoms): 36 to 268 s each on 16 vCPUs (AMD EPYC)."]}